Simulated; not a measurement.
{"series": "Ar in place of W at the dislocations of W", "what_changes": "the dislocation", "about": "These values are gathered from the members' own records, and the series may have further members that aren't given here. A pair of members is compared in the methods that have both. The methods disagree on it if two put it in opposite orders, each by more than any stated margin, and it's otherwise too close to tell if one is within that margin. Signs are counted likewise. A percentage is null where the mean size is within the margin. Agreement between methods doesn't show that they're right.", "quantities": [{"quantity": "the binding energy at the best place found, in eV (positive for attraction)", "methods_and_checks": ["Plane-wave PAW DFT, on periodic arrays of dislocations 1 to 4 nm apart. PBEsol relaxed the structures, or RPBE those of Fe, Co and Ni, and the other methods are single points. This kind of calculation narrowly missed its check against measurements. r²SCAN gave 9 of 13 bindings within a factor of 1.5 (median error 18%), while H in Al, N in Fe, O in Ta and Ag in Al were 36 to 70% too weak. Differences between like cases had 13 of 16 signs right, but a median error of 53%, where 50% was allowed. That covers only the hosts Al, Fe, Ni, Cu, Ag, Ta and W."], "members": [{"member": "1/2⟨111⟩ 71° mixed dislocation", "PBEsol": 2.31, "r²SCAN": 2.77, "RPBE": 2.45}, {"member": "1/2⟨111⟩ edge dislocation", "PBEsol": 2.61, "r²SCAN": 3.3, "RPBE": 2.92}, {"member": "1/2⟨111⟩ screw dislocation", "PBEsol": 1.47, "r²SCAN": 1.81, "RPBE": 1.51}, {"member": "⟨100⟩ edge dislocation", "PBEsol": 3.78, "r²SCAN": 4.5, "RPBE": 4.06}], "agreement": {"margin": 0.03, "all methods": {"on_each_member's_sign": {"agree": 4, "disagree": 0}, "on_each_pair's_order": {"agree": 6, "disagree": 0}}, "r²SCAN against PBEsol": {"on_each_member's_sign": {"agree": 4, "disagree": 0}, "on_each_pair's_order": {"agree": 6, "disagree": 0}, "mean_difference": 0.552, "mean_absolute_difference_as_percent_of_the_mean_size": 21.7, "mean_absolute_difference_in_changes_between_members_as_percent_of_their_mean_size": 18.9}, "RPBE against PBEsol": {"on_each_member's_sign": {"agree": 4, "disagree": 0}, "on_each_pair's_order": {"agree": 6, "disagree": 0}, "mean_difference": 0.193, "mean_absolute_difference_as_percent_of_the_mean_size": 7.6, "mean_absolute_difference_in_changes_between_members_as_percent_of_their_mean_size": 13.1}}}]}